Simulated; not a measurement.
{"formula": "Ta3MoS6", "space_group": "P6_322", "property": "Bader charges", "method": {"name": "r²SCAN, with Bader's analysis of the density", "program": "our DFT code", "known_error": "In our tests on over 100 crystals, our DFT code's and VASP's mean charges of an element differed by 0.01 e in the median, and by about 0.3 e at most, in perchlorates, where our DFT code's match a calculation with all the electrons."}, "notes": ["A Bader charge is not an oxidation state: in a salt it's usually smaller, and in an alloy it also counts how the atoms share the space.", "Our own script averages the atoms' charges, and gives any maximum of the density on a bond between two like atoms of a non-metal or metalloid to those atoms.", "Electrons between the atoms, as in an electride, count as an atom's unless the density has a maximum there.", "The values leave out spin–orbit coupling.", "The remaining notes are on the crystal's structure and ground state.", "r²SCAN can give a metal moments that are too large, or that the real one lacks, and can choose the wrong order."], "caution": "The crystal's structure or ground state is in some doubt; see the notes after the results.", "structure": {"cell": {"a": 5.76, "c": 12.338}, "sites": [["Ta", "2a", 0, 0, 0], ["Ta", "4f", "1/3", "2/3", 0.5026], ["Mo", "2c", "1/3", "2/3", 0.25], ["S", "12i", 0.0024, 0.3339, 0.127]], "relaxed_in": "r²SCAN", "starting_structure": "a guess, made by putting other elements into another crystal's structure, and relaxing or resizing it with learned potentials"}, "values": {"mean_charges_e": {"Ta": 1.64, "Mo": 1.25, "S": -1.03}, "mean_basin_volumes_Å3": {"Ta": 13.2, "Mo": 14.1, "S": 20.6}}, "ground_state": {"method": "r²SCAN", "program": "our DFT code", "energy_above_hull_meV_per_atom": 21, "magnetic_order": "antiferromagnetic"}, "notes_on_the_results": {"notes": ["The remaining notes are on the crystal's structure and ground state.", "The ground state's bands, in r²SCAN, touch or overlap only slightly, and that functional can close a real gap."]}, "run_times": {"this_property": ["Our DFT code, r²SCAN single point with Bader charges (40 atoms, 120 k-points, spin-polarised): 5.7 min on 16 vCPUs (AMD EPYC)."]}}